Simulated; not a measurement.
{"formula": "Pd6AuSn", "space_group": "C2/m", "property": "plasma frequency and Fermi velocity", "method": {"name": "r²SCAN", "program": "The DFT code and BoltzTraP2 26.3.1", "known_error": "In our tests on 28 metals, its plasma frequencies missed the measured ones by 13% in the median and were mostly too high, most of all in the magnets Fe and FeSn, at 1.7 and 2.6 times the measured."}, "notes": ["BoltzTraP2 interpolated the bands from 10488 irreducible k-points. The sums over the Fermi surface are at 300 K, without spin–orbit coupling. The plasma frequency is Drude's, unscreened. All electrons are taken to have one mean free path λ, which isn't calculated. Correlations that make electrons heavier are left out."], "caution": "The crystal's structure or ground state is in some doubt; see the notes after the results.", "structure": {"cell": {"a": 8.742, "b": 4.05, "c": 8.013, "beta": 117.35}, "sites": [["Pd", "4i", 0.2472, 0, 0.8724], ["Pd", "4i", 0.2515, 0, 0.3756], ["Pd", "4i", 0.5007, 0, 0.2495], ["Au", "2a", 0, 0, 0], ["Sn", "2c", 0, 0, 0.5]], "relaxed_in": "r²SCAN", "starting_structure": "a guess, made by putting other elements into another crystal's structure, and relaxing or resizing it with learned potentials"}, "values": {"plasma_frequency_eV": 5.11, "rms_fermi_velocity_1e5_m_per_s": 5.26, "resistivity_times_mean_free_path_1e-16_ohm_m2": 11.1, "lowest_plasma_frequency_eV": 5.0, "highest_plasma_frequency_eV": 5.23, "resistivity_times_mean_free_path_along_best_axis_1e-16_ohm_m2": 10.6, "resistivity_times_mean_free_path_along_worst_axis_1e-16_ohm_m2": 12.0}, "ground_state": {"method": "r²SCAN", "program": "dft", "energy_above_hull_meV_per_atom": 0, "magnetic_order": "none"}, "notes_on_the_results": {"notes": ["The plasma frequency is 5.23 eV along b, 5.09 at 8° from c and 5.00 at 8° from the normal to the bc plane, with a root mean square of 5.11. On their own k-mesh, these sums have 0.57 states per eV and atom at the Fermi level.", "The resistivity times λ is 10.6 × 10⁻¹⁶ Ω m² along b, 10.9 at 11° from c and 12.0 at 11° from the normal to the bc plane, with a harmonic mean of 11.1.", "The remaining notes are on the crystal's structure and ground state.", "Learned potentials relaxed some other structures of this formula and put them higher, and DFT didn't calculate them, so one may still be lower."]}, "run_times": {"this_property": ["r²SCAN single point with band energies, 22 runs (8 atoms, 400 k-points): from 11 s (bands at 163 k-points) to 26 s (bands at 1,049 k-points) on 16 vCPUs, summing to 7.4 min.", "BoltzTraP2, band interpolation and Boltzmann transport, 3 runs (8 atoms, 7 bands): from 11 s (163 irreducible k-points) to 17 s (1,363 irreducible k-points) on 4 vCPUs (Intel Xeon), summing to 40 s.", "BoltzTraP2, band interpolation and Boltzmann transport, 2 runs (8 atoms, 7 bands): 38 s (3,727 irreducible k-points) and 7.3 min (10,488 irreducible k-points) on 32 vCPUs (AMD EPYC).", "Together these used 6.2 vCPU-hours."]}}